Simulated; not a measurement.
{"series": "Local modes of N_O–v_La in hexagonal La₂O₃, by charge", "what_changes": "the charge", "about": "These values are gathered from the members' own records, and the series may have further members that aren't given here. A pair of members is compared in the methods that have both. The methods disagree on it if two put it in opposite orders, each by more than any stated margin, and it's otherwise too close to tell if one is within that margin. Signs are counted likewise. A percentage is null where the mean size is within the margin. Agreement between methods doesn't show that they're right.", "quantities": [{"quantity": "the harmonic wavenumber of the highest local vibrational mode of the defect's light atoms and their neighbours, in cm⁻¹", "methods_and_checks": ["Plane-wave PAW DFT in VASP, by finite displacements, in cells of 64 to 224 sites. Each method relaxes the defect itself, on one fixed lattice. A mode counts as local only outside the host's phonon bands, so a defect with none may still vibrate faster than one whose mode lies in a gap between them. Another method's value is for the mode that is highest in r²SCAN, though it may not be that method's own highest. It's r²SCAN's value times their ratio, which may be from a smaller cell or fewer k-points. A small v is a vacancy. For modes of heavier atoms, r²SCAN passed a check against 45 measured lines in semiconductors, with none in an oxide. It found no mode for one. Its harmonic values of the rest were 2.0% off on average and 9% at worst, and its changes between defects in one host were 8% off, with the right sign in 269 of the 270 that were over 3%. HSE06 was about 2% off, and PBEsol and RPBE 3 to 4% too low."], "members": [{"member": "+1", "note": "In r²SCAN it lies 92% above the host's phonon bands. The light atom with the largest share is N (56%), which is nearest to O at 1.36 Å and O at 1.38 Å.", "r²SCAN": 1058.0, "HSE06": 1121.0, "PBEsol": 1043.0, "RPBE": 1017.0}, {"member": "+2", "note": "In r²SCAN it lies 144% above the host's phonon bands. The light atom with the largest share is N (52%), which is nearest to O at 1.25 Å and O at 1.27 Å.", "r²SCAN": 1347.0, "HSE06": 1447.0, "PBEsol": 1322.0, "RPBE": 1300.0}, {"member": "+4", "note": "In r²SCAN it lies 163% above the host's phonon bands. The light atom with the largest share is N (71%), which is nearest to O at 1.24 Å and O at 1.24 Å.", "r²SCAN": 1453.0, "HSE06": 1537.0, "PBEsol": 1439.0}], "agreement": {"margin": 10.0, "all methods": {"on_each_member's_sign": {"agree": 3, "disagree": 0}, "on_each_pair's_order": {"agree": 3, "disagree": 0}}, "HSE06 against r²SCAN": {"on_each_member's_sign": {"agree": 3, "disagree": 0}, "on_each_pair's_order": {"agree": 3, "disagree": 0}, "mean_difference": 82.3, "mean_absolute_difference_as_percent_of_the_mean_size": 6.4, "mean_absolute_difference_in_changes_between_members_as_percent_of_their_mean_size": 9.4}, "PBEsol against r²SCAN": {"on_each_member's_sign": {"agree": 3, "disagree": 0}, "on_each_pair's_order": {"agree": 3, "disagree": 0}, "mean_difference": -18.0, "mean_absolute_difference_as_percent_of_the_mean_size": 1.4, "mean_absolute_difference_in_changes_between_members_as_percent_of_their_mean_size": 2.8}, "RPBE against r²SCAN": {"on_each_member's_sign": {"agree": 2, "disagree": 0}, "on_each_pair's_order": {"agree": 1, "disagree": 0}, "mean_difference": -44.0, "mean_absolute_difference_as_percent_of_the_mean_size": 3.7, "mean_absolute_difference_in_changes_between_members_as_percent_of_their_mean_size": 2.1}}}]}